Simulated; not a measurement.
{"formula": "Rb2ZrAs2S6", "space_group": "P-3", "property": "orbital make-up of the electronic states", "method": {"name": "r²SCAN+rVV10, with Löwdin's projections of the states", "program": "our DFT code", "known_error": "In our tests on 61 crystals, our DFT code and VASP agreed within 0.05 eV on a centre and 1 point on a share nine times in ten, but another choice of orbitals often changes a share by 10 to 60% of itself, and typically moves a centre by 0.1 eV, or by 0.3 for an early metal's d and 0.7 for a metal's p."}, "notes": ["Our DFT code projects the states on free atoms' orbitals, made orthogonal by Löwdin's method, and our own script averages over energy, so counts and shares are approximate.", "A shell's centre is the mean energy of the middle 80% of its filled states, over all its element's atoms, and its marks are the means around their 10% and 90% points. Its count includes its share of the bonds, so a formally empty shell has one too.", "Energies are from the valence-band top, and states are counted down to −17 eV. A shell may have gaps between its marks, so its centre is a mean and needn't be a level. Weight in a distant band can pull a mark far out, and the centre too.", "The shares of the highest filled and the lowest empty state are means over any states that are degenerate with them. Those within 0.3 eV can differ, since a flatter band nearby can outweigh that state.", "The rest of the states lies in shells that aren't named, such as most elements' outer s, or in no orbital, as between the atoms. Most metals' empty p shells aren't projected on, so their neighbours' counts and shares take in part of that weight.", "These states are calculated without spin–orbit coupling, which would split Rb 4p.", "The remaining notes are on the crystal's structure and ground state.", "The gap in r²SCAN+rVV10 is typically 20 to 30% too narrow, by our tests."], "structure": {"cell": {"a": 6.787, "c": 7.41}, "sites": [["Rb", "2d", "1/3", "2/3", 0.4084], ["Zr", "1a", 0, 0, 0], ["As", "2d", "1/3", "2/3", 0.9351], ["S", "6g", 0.1088, 0.3377, 0.7852]], "relaxed_in": "r²SCAN+rVV10", "starting_structure": "a guess, made by putting other elements into another crystal's structure, and relaxing or resizing it with learned potentials"}, "values": {"filled_shells": {"Rb 4p": {"electrons_per_atom": 6.0, "centre_eV": -10.05, "lower_mark_eV": -10.2, "upper_mark_eV": -9.9}, "Zr 4d": {"electrons_per_atom": 2.5, "centre_eV": null, "lower_mark_eV": null, "upper_mark_eV": -0.8}, "As 4s": {"electrons_per_atom": 1.8, "centre_eV": -10.02, "lower_mark_eV": -14.2, "upper_mark_eV": -2.2}, "As 4p": {"electrons_per_atom": 2.8, "centre_eV": null, "lower_mark_eV": null, "upper_mark_eV": -0.7}, "S 3p": {"electrons_per_atom": 4.7, "centre_eV": -1.93, "lower_mark_eV": -4.6, "upper_mark_eV": -0.4}}, "shares_within_0.3_eV_of_the_valence_band_top_percent": {"S 3p": 81, "As 4p": 9, "As 4s": 5, "Zr 4d": 4, "the rest": 3}, "shares_within_0.3_eV_of_the_conduction_band_bottom_percent": {"Zr 4d": 57, "As 4p": 18, "S 3p": 15, "As 4s": 1, "the rest": 8}, "shares_of_the_highest_filled_state_percent": {"S 3p": 86, "As 4p": 9, "As 4s": 3, "the rest": 2}, "shares_of_the_lowest_empty_state_percent": {"Zr 4d": 51, "S 3p": 21, "As 4p": 16, "As 4s": 2, "the rest": 10}}, "ground_state": {"method": "r²SCAN+rVV10", "program": "our DFT code", "energy_above_hull_meV_per_atom": 0, "magnetic_order": "none"}, "notes_on_the_results": {"notes": ["Part of Zr 4d lies far down, among the s bands, which pull its lower mark down to −9.7 eV, and can pull its centre too, which comes out at −2.90 eV, so neither is given as a value.", "Part of As 4p lies far down, among the s bands, which pull its lower mark down to −11.9 eV, and can pull its centre too, which comes out at −4.19 eV, so neither is given as a value.", "The highest energy at which Rb 4p holds most of the states is −9.92 eV, and the next band begins 1.05 eV above that."]}, "run_times": {"this_property": ["Our DFT code, r²SCAN+rVV10 single point with density of states (11 atoms, 100 k-points, 800-point k-mesh for the density of states): 28 s on 16 vCPUs (Intel Xeon)."]}}